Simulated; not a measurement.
{"reaction": "SiH3N(CH3)2 + NH2 → SiH2N(CH3)2 + NH3", "what": "Abstraction in the gas: NH2 takes H from Si.", "about": "One reaction of two uncharged molecules in the gas. The first is a precursor for atomic layer or chemical vapour deposition, a fragment of one or the product of its earlier exchanges, and the other a co-reactant, etchant, by-product or radical that it may meet. Such reactions run where doses overlap, and are only analogues of those on a surface. The reaction was listed by rule, so the same pair may react faster in another way, and its molecules may never have been made. Each is taken as a monomer, though some, such as BH3 and many of Al's, dimerise. Formulas show which atoms are joined, and no multiple bonds.", "method": {"program": "PySCF 2.15.1, in Gaussian basis sets with density fitting. Elements beyond Kr have scalar-relativistic core potentials, and lighter ones no relativity.", "search": "The learned potential OrbMol-v2 searched each molecule's shapes, conformers and spins. It sought the path from random guesses with the bonds half made, and by drawing the free molecules together, and followed each saddle down on both sides. Isomers of one complex are taken to interconvert freely.", "structures": "The lowest few forms of each molecule and the lowest path's saddles were relaxed in ωB97X-D3(BJ), in def2-TZVP with def2-SVP on C and H. So were that path's intermediates, and the reactants' complex and the deepest one where the potential binds them by over 34 kJ/mol, in one whole spin. That functional also gave the harmonic vibrations (by finite differences), the dipoles, the Mayer bond orders and the Hirshfeld charges, whose free atoms are spherical, spin-restricted Hartree–Fock ones.", "energies": "Single points on those structures in def2-TZVPD, with no counterpoise correction. ωB97M-V is the main method, and each molecule has the spin that is lowest in it. Open shells are unrestricted, and so is a singlet saddle, pair's complex or molecule with a partly filled d shell, where ωB97X-D3(BJ) finds that lower. Those states were tested for stability only in that functional, from which the others start. The d⁰ molecules of Cr, Ru and Os were tested too, unless a doubt says otherwise, but are taken as open shells only where all four functionals prefer that by 8 kJ/mol or more, since exact exchange favours it. Other singlet molecules are restricted and untested. r²SCAN has no exact exchange, and usually puts barriers too low. Spin–orbit coupling is left out, but for the levels of free O, OH and halogen atoms, which are from separate first-order PBE0 runs in our DFT code.", "CCSD(T)": "On restricted Hartree–Fock orbitals with a frozen core, in def2-TZVPP, plus MP2's change on going to def2-QZVPP. It isn't extrapolated to a complete basis. Transition metals' outer s and p shells, and the d shells of Ga to Br and In to I, are correlated in these valence bases with no counterpoise correction, which overbinds their saddles and complexes (by up to 26 kJ/mol, or 39%, in a few tests in MP2).", "thermal_terms": "Ideal gases at 1 bar, of rigid rotors with unscaled harmonic vibrations, each in one conformer. The entropy of modes under about 100 cm⁻¹ is damped by Grimme's formula. All the methods share these terms.", "rates": "Transition-state theory from the free reactants over each saddle, with Eckart's tunnelling. That is in series with their meeting, as hard spheres 5 Å across, and with the products' parting, by detailed balance with such a meeting (or for a single product, with its falling apart at kT/h). They're forward rates, in the limit of high pressure, with any complex in a steady state. An error of 10 kJ/mol changes one eightfold at 300 °C. The shared entropies' error can be tenfold too, and isn't in the spread."}, "known_errors": ["Against measurements on small molecules, ωB97M-V missed three of our five marks. Its reaction enthalpies are off by 7 kJ/mol on average (8%) in 27 cases with no transition metal, which passed, and by 20 (24%) in 14 with one, which missed. Its 16 rates of abstraction are off threefold on average, which passed. Its 12 other rates are off twentyfold, and their changes between like cases by 106%, which missed. The worst are its only two of transition metals: Ti(NMe2)4 with NH3 is ten million times too slow, for no known reason, and Fe(CO)4 with H2, which changes spin, 20,000 times too fast. Its 20 activation energies are off by 7 kJ/mol (42%), which missed. In that order CCSD(T), which lacks that Ti case, is off by 6%, 16%, elevenfold, eightfold and 21%. Four more cases have no calculated rate. Nearly all the rates are of silanes and germanes, and none is of Mo, W, Ru, Rh or Ir, nor of an exchange between centres, a silylation, an addition to an oxo or a transfer of O.", "In 47 random cases with a rate, most of them small, a separate search from other random starts gave one over ten times higher in 1 (2%), by 300,000 times, and over ten times lower in 2.", "DFT refines only the potential's lowest saddle for a stage, unless that fails. "], "molecules": {"SiH3N(CH3)2": {"spin": "singlet", "reacting_bonds": ["Si–H 1.49 Å, order 0.95"], "charges_e": ["Si +0.34"], "dipole_D": 1.06, "symmetry_number": 1}, "NH2": {"spin": "doublet", "dipole_D": 1.95, "symmetry_number": 2}, "SiH2N(CH3)2": {"spin": "doublet", "dipole_D": 1.64, "symmetry_number": 1}, "NH3": {"spin": "singlet", "reacting_bonds": ["N–H 1.01 Å, order 1.00"], "charges_e": ["N -0.33"], "dipole_D": 1.7, "symmetry_number": 3}}, "reaction_enthalpy_at_298_K_kJ_mol": {"ωB97M-V": -72.3, "PW6B95-D3(BJ)": -80.1, "PBE0-D3(BJ)": -82.6, "r²SCAN-D4": -77.4, "CCSD(T)": -73.3, "range": "10.3 kJ/mol, 13% of their mean size", "signs": "agree"}, "of_which_zero_point_kJ_mol": 15.0, "reaction_entropy_at_298_K_J_mol_K": -2.0, "ωB97M-V_reaction_free_energy_at_1_bar_kJ_mol": {"100 °C": -71.7, "200 °C": -71.6, "300 °C": -71.4, "400 °C": -71.3}, "paths": [{"whole_spin": "doublet", "tries": 224, "path": "The lowest found. A lower one may exist.", "stages": [{"saddle_between": "the reactants' complex and the products' complex, by descents on the potential, whose saddle is like this one", "imaginary_mode_cm-1": "786i", "enthalpy_over_the_free_reactants_at_298_K_kJ_mol": {"ωB97M-V": 13.6, "PW6B95-D3(BJ)": 1.8, "PBE0-D3(BJ)": -4.0, "r²SCAN-D4": -7.3, "CCSD(T)": 17.4, "range": "24.7 kJ/mol, 280% of their mean size", "signs": "differ"}, "of_which_zero_point_kJ_mol": 1.8, "entropy_at_298_K_J_mol_K": -130.4, "parting": ["Si–H 1.60 Å, order 0.71"], "forming": ["N–H 1.53 Å, order 0.30"], "charge_on_the_first_reactants_atoms_e": 0.08, "spin_on_them": 0.32, "structure_Å": "C 0.00 0.00 0.00; H 1.08 0.06 0.24; H -0.41 1.02 0.04; H -0.10 -0.36 -1.04; N -0.68 -0.86 0.95; C -0.17 -2.22 0.99; H -0.70 -2.81 1.75; H -0.27 -2.73 0.01; H 0.90 -2.22 1.25; Si -2.29 -0.52 1.43; H -2.42 0.94 1.67; H -3.40 -0.92 0.35; H -2.59 -1.30 2.66; N -4.62 -1.22 -0.51; H -5.11 -1.76 0.21; H -5.03 -0.28 -0.42"}]}], "rates": {"°C": [100, 200, 300, 400], "log10_rate_constant_cm3_per_molecule_and_s": {"ωB97M-V": [-15.1, -14.6, -14.3, -14.1], "PW6B95-D3(BJ)": [-13.5, -13.4, -13.3, -13.2], "PBE0-D3(BJ)": [-12.8, -12.8, -12.8, -12.8], "r²SCAN-D4": [-12.3, -12.4, -12.5, -12.5], "CCSD(T)": [-15.6, -15.0, -14.7, -14.4], "range": [3.3, 2.6, 2.2, 1.9]}, "ωB97M-V_log10_chance_per_collision": [-5.9, -5.5, -5.2, -5.0], "ωB97M-V_limited_at_300_°C_by": "a saddle", "ωB97M-V_tunnelling_factor_at_the_highest_saddle": [1.5, 1.3, 1.2, 1.1]}, "run_times": ["search over shapes, conformers and spins, with the learned potential OrbMol-v2, 4 runs (3 to 13 atoms): 9 to 23 s each on 4 vCPUs (AMD EPYC).", "ωB97X-D3(BJ) relaxations and vibrations, and single points in four functionals, in PySCF, 4 runs (3 to 13 atoms): 12 to 444 s each on 4 vCPUs (AMD EPYC).", "search for a reaction's path, with the learned potential OrbMol-v2, 2 runs (16 atoms): 300 to 356 s each on 16 vCPUs (AMD EPYC).", "ωB97X-D3(BJ) saddle search and vibrations, and single points in four functionals, in PySCF (16 atoms): 779 s on 8 vCPUs (Intel Xeon).", "CCSD(T) in a triple-zeta basis, and MP2 in that and a quadruple-zeta one, in PySCF (16 atoms): 6,710 s on 16 vCPUs (AMD EPYC).", "CCSD(T) in a triple-zeta basis, and MP2 in that and a quadruple-zeta one, in PySCF, 2 runs (12 to 13 atoms): 349 to 1,318 s each on 8 vCPUs (AMD EPYC, Intel Xeon).", "CCSD(T) in a triple-zeta basis, and MP2 in that and a quadruple-zeta one, in PySCF, 2 runs (3 to 4 atoms): 8 to 11 s each on 4 vCPUs (AMD EPYC)."]}